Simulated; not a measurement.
{"material": "I-42d CuAlS₂(110) on R-3m KDyS₂(10-11)", "family": "junctions of semiconductors and insulators", "design": {"substrate": "KDyS2", "film": "CuAlS2", "fit": 1}, "method": "One abrupt interface between two stoichiometric slabs in vacuum, at 0 K, with the film strained to the substrate. Indices are on the axes of each space group's standard setting. Each crystal was relaxed beforehand in r²SCAN+rVV10 in VASP. The learned potential PET-MAD ranked its faces and endings, and with D3 chose the arrangement, and but for magnetic metals and some other magnets set the film's thinning and inner displacements and each slab's far face, which DFT holds as they are. r²SCAN+rVV10 in our DFT code (PAW, 480 eV, dipole correction) relaxed up to 6 Å on each side of the interface, and the same atoms of each slab alone, for up to three pairs of endings. The values are those of the pair with the highest work of separation less the cost of its two cuts, which is the potential's less what the bare slabs gain in DFT. Band edges are those of the unstrained bulk crystals in HSE06, plus any spin–orbit shift from r²SCAN in VASP, lined up by the atoms' potentials in each slab's middle, and followed to the interface along any field there.", "check_against_measurements": {"summary": "The valence offsets were compared with published measurements on 103 pairs, whatever face was measured, and the conduction offsets on 40, many of them derived from measured gaps. They were 0.91 and 0.93 eV off (root mean square). Half of the valence offsets were within 0.38 eV, but 19 missed by over 1 eV, and the worst by 3.9 eV. Sorted afterwards, those with a face that is said to be made neutral by a partly filled plane, or with a warning of a field, did no better than predicting no change, and those with a gap of over 6 eV were about 1.2 eV off. The work and the dipole are unchecked. About a fifth of the library was added after this comparison: most of its magnets, ordered alloys and semimetals, every crystal of over 24 atoms, and those with Pr, Nd or a noble gas.", "properties": {"valence offset": {"bar": "missed, with a mean error in a change of 0.92 eV, against a bar of 0.35 and 1.76 for predicting no change", "least_change_taken_as_resolved": "0.95 eV"}, "conduction offset": {"bar": "missed, with a mean error in a change of 0.70 eV, against a bar of 0.35 and 1.42 for predicting no change", "least_change_taken_as_resolved": "0.95 eV"}}}, "known_limit": "Where our DFT code holds a lanthanide's 4f shell in the core, it uses pslibrary's PAW files with an added f projector. That projector was set by agreement with VASP, so a repeat in VASP isn't wholly independent. Our DFT code often warns that a k-mesh, which is shifted off Γ, lacks the crystal's symmetry. For 107 bulk crystals with that warning, the HSE06 gaps were within 0.1 eV of VASP's. Its effect on the slabs is untested.", "warnings": ["The 4f electrons of Dy are held in the core, as for a trivalent atom, by pslibrary's PAW files with an added f projector that was set by agreement with VASP.", "Nothing tests how far the two crystals would react in time, or whether this interface could be grown. Other faces, endings or oxygen contents can give very different values."], "caution": "Some of these results are doubtful; see the notes after them.", "substrate": {"formula": "KDyS2", "space_group": "R-3m", "lattice_lengths_A": [4.018, 4.018, 21.822], "face": "(10-11)", "cells_in_the_ending": 2, "outer_planes_before_relaxing": "K, S₂ at 0.8 Å, Dy₂ at 1.7 Å, S₂ at 2.6 Å", "on_the_relaxed_bare_face": "each element's outermost atom lies at a depth of 0.0 Å for K, 0.9 Å for S and 1.9 Å for Dy", "hse06_gap_eV": 3.16, "r2scan_rvv10_gap_without_spin_orbit_coupling_eV": 2.63, "spin_orbit_coupling_included": true, "bare_ionisation_energy_eV": 5.07, "bare_electron_affinity_eV": 1.9}, "film": {"formula": "CuAlS2", "space_group": "I-42d", "lattice_lengths_A": [5.277, 5.277, 10.446], "face": "(110)", "cells_in_the_ending": 1, "outer_planes_before_relaxing": "CuAlS₂, CuAlS₂ at 1.9 Å", "on_the_relaxed_bare_face": "each element's outermost atom lies at a depth of 0.0 Å for S, 0.8 Å for Cu and 0.9 Å for Al", "note": "The lattice lengths are the unstrained crystal's, and the bare levels the strained film's.", "hse06_gap_eV": 3.14, "r2scan_rvv10_gap_without_spin_orbit_coupling_eV": 2.24, "spin_orbit_coupling_included": true, "bare_ionisation_energy_eV": 6.41, "bare_electron_affinity_eV": 3.28}, "fit": "3 cells of CuAlS₂(110) on 4 of KDyS₂(10-11), with [1-10] along [01-1-1], in 118.4 Å² and 216 atoms; the film is strained by +2.8% and −1.5% in the plane and −0.1% along its normal", "values": {"valence_offset_eV": 0.61, "conduction_offset_eV": 0.58, "work_of_separation_J_per_m2": 0.55, "shortest_distance_across_A": 2.27, "interface_dipole_eV": 1.96, "alignment": "staggered (type II), with the lower conduction edge in KDyS₂ and the higher valence edge in CuAlS₂"}, "standard_errors": {}, "definitions": {"valence_offset_eV": "The film's valence edge less the substrate's.", "conduction_offset_eV": "The film's conduction edge less the substrate's.", "work_of_separation_J_per_m2": "The energy to part the interface into two relaxed slabs, with the film still strained.", "shortest_distance_across_A": "The shortest distance between an atom of the substrate and one of the film.", "interface_dipole_eV": "How far joining raises the film's levels against the substrate's, from where a common vacuum level puts them."}, "search": ["the learned potential PET-MAD, with D3's dispersion, relaxed 32 placings, and has a work of separation of 0.58 J/m² for this one", "KDyS₂(10-11) is made neutral by a partly filled outer plane, and ends, before relaxing and in 2 cells of its face, in K, S₂ at 0.8 Å, Dy₂ at 1.7 Å, S₂ at 2.6 Å", "CuAlS₂ ends, before relaxing and in one cell of its face, in CuAlS₂, CuAlS₂ at 1.9 Å", "the potential has no spin, and was given Y in place of Dy"], "other_endings": [], "bonding": "shortest distance across 2.27 Å (Al–S, the film's atom first); contacts within 1.17 times their covalent radii and 0.7 Å of both atoms' shortest: Al–S 1.7 per nm² at 2.27–2.28 Å, Cu–S 0.8 per nm² at 2.27 Å, S–K 5.9 per nm² at 2.86–3.41 Å, S–Dy 2.5 per nm² at 3.00–3.25 Å, Cu–K 2.5 per nm² at 3.04–3.64 Å", "structure": {"cell_A": [[-2.009, 7.366, 0.0], [-14.064, -7.366, 0.0], [0.0, 0.0, 53.76]], "symbols": "K S S Dy Dy S S K K S S Dy Dy S S K K S S Dy Dy S S K K S S Dy Dy S S K K S S Dy Dy S S K K S S Dy Dy S S K K S S Dy Dy S S K K S S Dy Dy S S K K S S Dy Dy S S K K S S Dy Dy S S K K S S Dy Dy S S K K S S Dy Dy S S K S Cu Al S S Cu Al S S Cu Al S S Cu Al S S Cu Al S S Cu Al S S Cu Al S S Cu Al S S Cu Al S S Cu Al S S Cu Al S S Cu Al S S Cu Al S S Cu Al S S Cu Al S S Cu Al S S Cu Al S S Cu Al S S Cu Al S S Cu Al S S Cu Al S S Cu Al S S Cu Al S S Cu Al S S Cu Al S S Cu Al S S Cu Al S S Cu Al S S Cu Al S S Cu Al S", "substrate_atoms": 96, "positions_from_the_learned_potential_A": [[-6.05, 4.33, 7.31], [-2.04, -0.92, 8.19], [-5.99, -0.85, 8.15], [-8.05, 0.42, 9.22], [-4.0, 0.5, 9.27], [-6.05, 2.29, 9.95], [-1.99, 2.23, 10.01], [-3.98, 4.55, 10.73], [-6.07, -2.8, 10.71], [-2.0, 6.88, 11.71], [-4.03, -0.49, 11.72], [-6.03, 1.24, 12.54], [-2.01, 1.22, 12.55], [-4.02, 2.86, 13.47], [-8.04, 2.86, 13.47], [-2.01, 5.17, 14.27], [-6.03, 5.17, 14.27], [-6.03, 0.12, 15.08], [-2.01, 0.12, 15.08], [-4.02, 1.76, 15.99], [-8.04, 1.76, 15.99], [-2.01, 3.41, 16.9], [-6.03, 3.41, 16.9], [-6.03, -1.64, 17.71], [-4.02, 5.72, 17.71], [-4.02, 0.67, 18.52], [-8.04, 0.67, 18.52], [-2.01, 2.31, 19.43], [-6.03, 2.31, 19.43], [-8.04, 3.96, 20.34], [-4.02, 3.96, 20.34], [-4.02, -1.1, 21.15], [-2.01, 6.27, 21.15], [-2.01, 1.21, 21.95], [-6.03, 1.21, 21.95], [-8.09, 2.87, 22.88], [-4.02, 2.84, 22.82], [-6.06, 4.54, 23.64], [-1.95, 4.46, 23.73], [-1.95, -0.57, 24.43], [-6.19, -0.44, 24.48], [-8.07, 1.9, 25.46], [-4.12, 1.63, 25.29], [-6.0, 3.52, 26.06], [-2.13, 3.21, 26.12], [-3.96, 4.92, 26.71], [-5.79, -1.95, 26.97], [-3.59, -0.22, 27.79], [-12.08, -3.04, 7.31], [-10.08, -0.92, 8.19], [-14.03, -0.85, 8.15], [-14.08, -6.94, 9.22], [-12.04, 0.5, 9.27], [-12.07, -5.08, 9.95], [-10.03, 2.23, 10.01], [-10.0, -2.82, 10.73], [-14.11, -2.8, 10.71], [-8.03, -0.49, 11.71], [-12.07, -0.49, 11.72], [-12.06, -6.12, 12.54], [-10.04, 1.22, 12.55], [-10.05, -4.5, 13.47], [-14.06, -4.5, 13.47], [-8.04, -2.19, 14.27], [-12.06, -2.19, 14.27], [-14.06, 0.12, 15.08], [-10.05, 0.12, 15.08], [-12.06, 1.76, 15.99], [-14.06, -5.6, 15.99], [-8.04, -3.95, 16.9], [-12.06, -3.95, 16.9], [-14.06, -1.64, 17.71], [-10.05, -1.64, 17.71], [-12.06, 0.67, 18.52], [-14.06, -6.7, 18.52], [-10.05, 2.31, 19.43], [-12.06, -5.05, 19.43], [-14.06, -3.41, 20.34], [-10.05, -3.41, 20.34], [-12.06, -1.1, 21.15], [-8.04, -1.1, 21.15], [-10.05, 1.21, 21.95], [-12.06, -6.15, 21.95], [-14.03, -4.53, 22.88], [-10.04, -4.5, 22.94], [-12.06, -2.84, 23.88], [-8.07, -2.83, 23.83], [-10.04, -0.44, 24.82], [-13.98, -0.56, 24.75], [-13.98, -5.65, 25.41], [-12.03, 1.86, 25.54], [-11.98, -3.88, 26.4], [-7.98, -3.77, 26.45], [-10.03, -2.29, 27.2], [-14.41, -2.82, 27.61], [-15.32, 0.14, 28.04], [-5.6, 2.83, 46.45], [-14.3, -1.16, 45.59], [-13.32, -5.07, 45.53], [-14.66, -3.37, 46.1], [-3.53, 5.37, 44.29], [-10.65, -2.2, 44.43], [-1.88, 3.8, 44.28], [-2.53, 1.63, 44.2], [-14.67, -3.28, 42.41], [-12.92, -4.79, 42.45], [-13.89, -1.15, 42.4], [-5.56, 2.82, 42.37], [-2.58, 1.58, 40.56], [-1.86, 3.78, 40.54], [-10.9, -2.36, 40.54], [-3.6, 5.32, 40.51], [-5.61, 2.87, 38.7], [-13.92, -1.13, 38.67], [-12.91, -4.82, 38.66], [-14.63, -3.33, 38.65], [-3.58, 5.27, 36.83], [-10.9, -2.35, 36.81], [-1.86, 3.78, 36.81], [-2.59, 1.64, 36.78], [-14.65, -3.27, 34.97], [-12.92, -4.81, 34.94], [-13.91, -1.13, 34.94], [-5.59, 2.81, 34.92], [-2.62, 1.58, 33.03], [-1.91, 3.79, 33.1], [-10.87, -2.34, 33.09], [-3.66, 5.31, 33.09], [-5.58, 2.82, 31.17], [-13.7, -0.89, 31.11], [-12.93, -4.65, 31.27], [-14.56, -3.12, 31.33], [-3.39, 5.63, 29.67], [-1.4, 0.51, 30.16], [-1.66, 4.14, 29.41], [-2.52, 2.1, 29.1], [-9.62, -2.08, 46.45], [-4.26, 1.3, 45.59], [-5.28, 4.75, 45.53], [-4.61, -0.91, 46.1], [-7.55, 0.45, 44.29], [-0.61, 0.25, 44.43], [-5.9, -1.11, 44.28], [-6.55, -3.28, 44.2], [-4.62, -0.82, 42.41], [-4.88, 5.03, 42.45], [-3.85, 1.31, 42.4], [-9.58, -2.09, 42.37], [-6.6, -3.33, 40.56], [-5.88, -1.13, 40.54], [-0.85, 0.1, 40.54], [-7.62, 0.41, 40.51], [-9.63, -2.04, 38.7], [-3.87, 1.33, 38.67], [-4.87, 5.01, 38.66], [-4.59, -0.87, 38.65], [-7.6, 0.36, 36.83], [-0.86, 0.1, 36.81], [-5.88, -1.13, 36.81], [-6.61, -3.27, 36.78], [-4.6, -0.81, 34.97], [-4.88, 5.01, 34.94], [-3.87, 1.32, 34.94], [-9.61, -2.1, 34.92], [-6.52, -3.3, 33.13], [-5.78, -1.1, 32.93], [-0.89, 0.08, 33.11], [-7.57, 0.37, 33.04], [-9.64, -2.11, 31.23], [-3.77, 1.29, 30.99], [-4.9, 5.02, 31.18], [-4.68, -0.96, 30.84], [-7.71, 0.13, 29.23], [-7.3, 2.27, 29.83], [-6.3, -1.67, 29.18], [-9.02, 3.59, 29.27], [-13.64, -6.99, 46.45], [-8.28, -3.61, 45.59], [-9.3, -0.16, 45.53], [-10.64, 1.54, 46.1], [-11.57, -4.46, 44.29], [-6.63, 2.71, 44.43], [-11.93, 1.35, 44.28], [-12.58, -0.83, 44.2], [-10.65, 1.64, 42.41], [-8.9, 0.12, 42.45], [-7.87, -3.6, 42.4], [-13.6, -7.0, 42.37], [-12.63, -0.87, 40.56], [-11.91, 1.33, 40.54], [-6.88, 2.55, 40.54], [-11.64, -4.5, 40.51], [-13.65, -6.95, 38.7], [-7.89, -3.58, 38.67], [-8.89, 0.09, 38.66], [-10.62, 1.58, 38.65], [-11.62, -4.55, 36.83], [-6.89, 2.56, 36.81], [-11.9, 1.32, 36.81], [-12.64, -0.82, 36.78], [-10.63, 1.64, 34.97], [-8.9, 0.1, 34.94], [-7.88, -3.59, 34.94], [-13.63, -7.01, 34.92], [-12.6, -0.86, 33.14], [-11.98, 1.34, 33.1], [-6.85, 2.51, 33.05], [-11.62, -4.46, 33.1], [-13.56, -6.82, 31.37], [-7.9, -3.58, 31.35], [-8.82, -0.01, 31.16], [-10.5, 1.54, 31.39], [-11.62, -4.62, 29.42], [-10.88, -2.36, 29.3], [-12.22, 1.12, 30.11], [-12.54, -0.76, 29.18]], "relaxed_positions_A": [[-6.05, 4.33, 7.31], [-2.04, -0.92, 8.19], [-5.99, -0.85, 8.15], [-8.05, 0.42, 9.22], [-4.0, 0.5, 9.27], [-6.05, 2.29, 9.95], [-1.99, 2.23, 10.01], [-3.98, 4.55, 10.73], [-6.07, -2.8, 10.71], [-2.0, 6.88, 11.71], [-4.03, -0.49, 11.72], [-6.03, 1.24, 12.54], [-2.01, 1.22, 12.55], [-4.02, 2.86, 13.47], [-8.04, 2.86, 13.47], [-2.01, 5.17, 14.27], [-6.03, 5.17, 14.27], [-6.03, 0.12, 15.08], [-2.01, 0.12, 15.08], [-4.02, 1.76, 15.99], [-8.04, 1.76, 15.99], [-2.01, 3.41, 16.9], [-6.03, 3.41, 16.9], [-6.03, -1.64, 17.71], [-4.02, 5.72, 17.71], [-4.02, 0.67, 18.52], [-8.04, 0.67, 18.52], [-2.01, 2.31, 19.43], [-6.03, 2.31, 19.43], [-8.04, 3.96, 20.34], [-4.02, 3.96, 20.34], [-4.02, -1.1, 21.15], [-2.01, 6.27, 21.15], [-2.01, 1.21, 21.95], [-6.03, 1.21, 21.95], [-8.08, 2.87, 22.87], [-4.02, 2.84, 22.8], [-6.05, 4.53, 23.63], [-1.96, 4.46, 23.72], [-1.95, -0.56, 24.42], [-6.19, -0.44, 24.48], [-8.07, 1.91, 25.44], [-4.12, 1.63, 25.29], [-5.99, 3.53, 26.04], [-2.13, 3.22, 26.09], [-3.95, 4.93, 26.69], [-5.78, -1.95, 26.96], [-3.58, -0.22, 27.78], [-12.08, -3.04, 7.31], [-10.08, -0.92, 8.19], [-14.03, -0.85, 8.15], [-14.08, -6.94, 9.22], [-12.04, 0.5, 9.27], [-12.07, -5.08, 9.95], [-10.03, 2.23, 10.01], [-10.0, -2.82, 10.73], [-14.11, -2.8, 10.71], [-8.03, -0.49, 11.71], [-12.07, -0.49, 11.72], [-12.06, -6.12, 12.54], [-10.04, 1.22, 12.55], [-10.05, -4.5, 13.47], [-14.06, -4.5, 13.47], [-8.04, -2.19, 14.27], [-12.06, -2.19, 14.27], [-14.06, 0.12, 15.08], [-10.05, 0.12, 15.08], [-12.06, 1.76, 15.99], [-14.06, -5.6, 15.99], [-8.04, -3.95, 16.9], [-12.06, -3.95, 16.9], [-14.06, -1.64, 17.71], [-10.05, -1.64, 17.71], [-12.06, 0.67, 18.52], [-14.06, -6.7, 18.52], [-10.05, 2.31, 19.43], [-12.06, -5.05, 19.43], [-14.06, -3.41, 20.34], [-10.05, -3.41, 20.34], [-12.06, -1.1, 21.15], [-8.04, -1.1, 21.15], [-10.05, 1.21, 21.95], [-12.06, -6.15, 21.95], [-14.03, -4.53, 22.87], [-10.04, -4.5, 22.93], [-12.06, -2.85, 23.87], [-8.06, -2.83, 23.82], [-10.03, -0.42, 24.82], [-13.99, -0.55, 24.73], [-13.98, -5.65, 25.39], [-12.03, 1.88, 25.55], [-11.97, -3.86, 26.38], [-7.98, -3.76, 26.42], [-10.02, -2.28, 27.19], [-14.41, -2.84, 27.6], [-15.34, 0.12, 28.04], [-5.59, 2.82, 46.47], [-14.3, -1.17, 45.61], [-13.31, -5.08, 45.55], [-14.65, -3.38, 46.12], [-3.52, 5.36, 44.3], [-10.64, -2.21, 44.45], [-1.88, 3.79, 44.3], [-2.53, 1.62, 44.22], [-14.66, -3.28, 42.43], [-12.91, -4.8, 42.47], [-13.89, -1.16, 42.42], [-5.56, 2.81, 42.39], [-2.57, 1.58, 40.58], [-1.86, 3.77, 40.56], [-10.89, -2.37, 40.56], [-3.59, 5.31, 40.53], [-5.6, 2.86, 38.72], [-13.91, -1.13, 38.69], [-12.9, -4.82, 38.68], [-14.63, -3.34, 38.67], [-3.58, 5.26, 36.85], [-10.9, -2.36, 36.83], [-1.85, 3.77, 36.83], [-2.59, 1.63, 36.8], [-14.64, -3.28, 34.99], [-12.91, -4.82, 34.96], [-13.9, -1.14, 34.95], [-5.59, 2.8, 34.94], [-2.61, 1.56, 33.05], [-1.9, 3.78, 33.1], [-10.87, -2.34, 33.1], [-3.66, 5.31, 33.09], [-5.58, 2.83, 31.18], [-13.73, -0.92, 31.13], [-12.93, -4.67, 31.27], [-14.56, -3.13, 31.32], [-3.4, 5.62, 29.67], [-1.41, 0.52, 30.15], [-1.66, 4.13, 29.4], [-2.54, 2.1, 29.11], [-9.61, -2.09, 46.47], [-4.25, 1.29, 45.61], [-5.27, 4.74, 45.55], [-4.6, -0.92, 46.12], [-7.54, 0.45, 44.3], [-0.6, 0.24, 44.45], [-5.89, -1.12, 44.3], [-6.54, -3.29, 44.22], [-4.61, -0.83, 42.43], [-4.87, 5.03, 42.47], [-3.84, 1.3, 42.42], [-9.58, -2.1, 42.39], [-6.59, -3.34, 40.58], [-5.87, -1.14, 40.56], [-0.85, 0.09, 40.56], [-7.61, 0.4, 40.53], [-9.62, -2.05, 38.72], [-3.87, 1.32, 38.69], [-4.86, 5.0, 38.68], [-4.58, -0.88, 38.67], [-7.6, 0.35, 36.85], [-0.85, 0.09, 36.83], [-5.87, -1.14, 36.83], [-6.61, -3.28, 36.8], [-4.6, -0.82, 34.99], [-4.87, 5.0, 34.96], [-3.86, 1.31, 34.95], [-9.6, -2.11, 34.94], [-6.52, -3.32, 33.14], [-5.78, -1.11, 32.94], [-0.88, 0.08, 33.13], [-7.57, 0.37, 33.05], [-9.64, -2.12, 31.24], [-3.78, 1.28, 31.01], [-4.89, 5.02, 31.19], [-4.69, -0.97, 30.84], [-7.7, 0.14, 29.25], [-7.29, 2.33, 29.81], [-6.31, -1.68, 29.16], [-9.04, 3.59, 29.26], [-13.63, -7.0, 46.47], [-8.27, -3.62, 45.61], [-9.29, -0.17, 45.55], [-10.63, 1.53, 46.12], [-11.56, -4.46, 44.3], [-6.63, 2.7, 44.45], [-11.92, 1.34, 44.3], [-12.57, -0.84, 44.22], [-10.64, 1.63, 42.43], [-8.89, 0.11, 42.47], [-7.86, -3.61, 42.42], [-13.59, -7.01, 42.39], [-12.62, -0.88, 40.58], [-11.9, 1.32, 40.56], [-6.87, 2.54, 40.56], [-11.63, -4.51, 40.53], [-13.64, -6.96, 38.72], [-7.89, -3.59, 38.69], [-8.88, 0.09, 38.68], [-10.61, 1.58, 38.67], [-11.61, -4.56, 36.85], [-6.88, 2.55, 36.83], [-11.9, 1.31, 36.83], [-12.63, -0.82, 36.8], [-10.62, 1.63, 34.99], [-8.89, 0.09, 34.96], [-7.88, -3.6, 34.95], [-13.62, -7.02, 34.94], [-12.6, -0.87, 33.15], [-11.96, 1.34, 33.14], [-6.84, 2.51, 33.07], [-11.62, -4.47, 33.1], [-13.58, -6.83, 31.38], [-7.89, -3.61, 31.35], [-8.82, -0.02, 31.18], [-10.51, 1.52, 31.4], [-11.63, -4.63, 29.41], [-10.88, -2.37, 29.29], [-12.23, 1.12, 30.09], [-12.56, -0.78, 29.2]], "largest_force_eV_per_A": 0.036}, "notes_on_the_results": {"warnings": ["KDyS₂'s bare levels, and so the dipole, are those of its partly filled plane, and may be far from a real surface's. So may the line-up, where the crystals hardly bond.", "The joined cell has rearranged, moving an atom of K in KDyS₂ by 3.3 Å, and another search could end elsewhere."]}, "run_times": ["structure search with the learned potential PET-MAD and D3 (216 atoms): 417 s on 16 vCPUs (Intel Xeon).", "r²SCAN+rVV10 potentials and edges of a bulk crystal in our DFT code, 2 runs (4 to 8 atoms): 6 to 7 s each on 16 vCPUs (AMD EPYC).", "HSE06 band edges of a bulk crystal in our DFT code (4 atoms): 57 s on 16 vCPUs (AMD EPYC).", "HSE06 band edges of a bulk crystal in our DFT code (8 atoms): 15 s on 16 vCPUs (AMD EPYC).", "r²SCAN+rVV10 relaxation of a slab in our DFT code, 3 runs (96 to 216 atoms): 117 to 975 s each on 16 vCPUs (Intel Xeon).", "r²SCAN+rVV10 single point of a slab in our DFT code, 3 runs (96 to 216 atoms): 121 to 495 s each on 16 vCPUs (Intel Xeon)."]}